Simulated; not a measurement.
{"material": "F-43m GaSb(110) on Aea2 Si₂CN₄(100)", "family": "junctions of semiconductors and insulators", "design": {"substrate": "Si2CN4", "film": "GaSb", "fit": 1}, "method": "One abrupt interface between two stoichiometric slabs in vacuum, at 0 K, with the film strained to the substrate. Indices are on the axes of each space group's standard setting. Each crystal was relaxed beforehand in r²SCAN+rVV10 in VASP. The learned potential PET-MAD ranked its faces and endings, and with D3 chose the arrangement, and but for magnetic metals and some other magnets set the film's thinning and inner displacements and each slab's far face, which DFT holds as they are. r²SCAN+rVV10 in our DFT code (PAW, 480 eV, dipole correction) relaxed up to 6 Å on each side of the interface, and the same atoms of each slab alone, for up to three pairs of endings. The values are those of the pair with the highest work of separation less the cost of its two cuts, which is the potential's less what the bare slabs gain in DFT. Band edges are those of the unstrained bulk crystals in HSE06, plus any spin–orbit shift from r²SCAN in VASP, lined up by the atoms' potentials in each slab's middle, and followed to the interface along any field there.", "check_against_measurements": {"summary": "The valence offsets were compared with published measurements on 103 pairs, whatever face was measured, and the conduction offsets on 40, many of them derived from measured gaps. They were 0.91 and 0.93 eV off (root mean square). Half of the valence offsets were within 0.38 eV, but 19 missed by over 1 eV, and the worst by 3.9 eV. Sorted afterwards, those with a face that is said to be made neutral by a partly filled plane, or with a warning of a field, did no better than predicting no change, and those with a gap of over 6 eV were about 1.2 eV off. The work and the dipole are unchecked. About a fifth of the library was added after this comparison: most of its magnets, ordered alloys and semimetals, every crystal of over 24 atoms, and those with Pr, Nd or a noble gas.", "properties": {"valence offset": {"bar": "missed, with a mean error in a change of 0.92 eV, against a bar of 0.35 and 1.76 for predicting no change", "least_change_taken_as_resolved": "0.95 eV"}, "conduction offset": {"bar": "missed, with a mean error in a change of 0.70 eV, against a bar of 0.35 and 1.42 for predicting no change", "least_change_taken_as_resolved": "0.95 eV"}}}, "known_limit": "Our DFT code often warns that a k-mesh, which is shifted off Γ, lacks the crystal's symmetry. For 107 bulk crystals with that warning, the HSE06 gaps were within 0.1 eV of VASP's. Its effect on the slabs is untested.", "warnings": ["Nothing tests how far the two crystals would react in time, or whether this interface could be grown. Other faces, endings or oxygen contents can give very different values."], "substrate": {"formula": "Si2CN4", "space_group": "Aea2", "lattice_lengths_A": [5.447, 13.937, 4.835], "face": "(100)", "cells_in_the_ending": 1, "outer_planes_before_relaxing": "SiN, CN₂ at 0.7 Å, SiN at 1.3 Å, SiN at 2.8 Å", "on_the_relaxed_bare_face": "each element's outermost atom lies at a depth of 0.0 Å for N, 0.4 Å for C and 0.5 Å for Si", "hse06_gap_eV": 5.77, "r2scan_rvv10_gap_without_spin_orbit_coupling_eV": 4.9, "spin_orbit_coupling_included": false, "bare_ionisation_energy_eV": 7.69, "bare_electron_affinity_eV": 1.92}, "film": {"formula": "GaSb", "space_group": "F-43m", "lattice_lengths_A": [6.11, 6.11, 6.11], "face": "(110)", "cells_in_the_ending": 1, "outer_planes_before_relaxing": "GaSb, GaSb at 2.2 Å", "on_the_relaxed_bare_face": "each element's outermost atom lies at a depth of 0.0 Å for Sb and 0.8 Å for Ga", "note": "The lattice lengths are the unstrained crystal's, and the bare levels the strained film's.", "hse06_gap_eV": 0.61, "r2scan_rvv10_gap_without_spin_orbit_coupling_eV": 0.49, "spin_orbit_coupling_included": true, "bare_ionisation_energy_eV": 4.51, "bare_electron_affinity_eV": 3.89}, "fit": "4 cells of GaSb(110) on 3 of Si₂CN₄(100), with [1-12] along [011], in 101.1 Å² and 235 atoms; the film is strained by −1.2% and −3.1% in the plane and +1.5% along its normal", "values": {"valence_offset_eV": 2.03, "conduction_offset_eV": -3.12, "work_of_separation_J_per_m2": 0.81, "shortest_distance_across_A": 1.93, "interface_dipole_eV": -1.15, "alignment": "straddling (type I), with the lower conduction edge in GaSb and the higher valence edge in GaSb"}, "standard_errors": {}, "definitions": {"valence_offset_eV": "The film's valence edge less the substrate's.", "conduction_offset_eV": "The film's conduction edge less the substrate's.", "work_of_separation_J_per_m2": "The energy to part the interface into two relaxed slabs, with the film still strained.", "shortest_distance_across_A": "The shortest distance between an atom of the substrate and one of the film.", "interface_dipole_eV": "How far joining raises the film's levels against the substrate's, from where a common vacuum level puts them."}, "search": ["the learned potential PET-MAD, with D3's dispersion, relaxed 32 placings, and has a work of separation of 0.78 J/m² for this one", "Si₂CN₄ ends, before relaxing and in one cell of its face, in SiN, CN₂ at 0.7 Å, SiN at 1.3 Å, SiN at 2.8 Å", "GaSb ends, before relaxing and in one cell of its face, in GaSb, GaSb at 2.2 Å"], "other_endings": [], "bonding": "shortest distance across 1.93 Å (Ga–N, the film's atom first); contacts within 1.17 times their covalent radii and 0.7 Å of both atoms' shortest: Ga–N 2.0 per nm² at 1.93–2.03 Å, Sb–N 1.0 per nm² at 2.05 Å, Ga–Si 1.0 per nm² at 2.35 Å, Sb–Si 2.0 per nm² at 2.54–2.68 Å", "structure": {"cell_A": [[-2.418, 6.968, 0.0], [-12.088, -6.968, 0.0], [0.0, 0.0, 56.0]], "symbols": "N Si N C N Si N N Si N C N Si N N Si N C N Si N N Si N C N Si N N Si N C N Si N N Si N C N Si N N Si N C N Si N N Si N C N Si N N Si N C N Si N N Si N C N Si N N Si N C N Si N N Si N C N Si N N Si N C N Si N N Si N C N Si N N Si N C N Si N N Si N C N Si N N Si N C N Si N N Si N C N Si N N Si N C N Si N N Si N C N Si N N Si N C N Si N Ga Sb Ga Sb Ga Sb Ga Sb Ga Sb Ga Sb Ga Sb Ga Sb Ga Sb Ga Sb Ga Sb Ga Sb Ga Sb Ga Sb Ga Sb Ga Sb Ga Sb Ga Sb Ga Sb Ga Sb Ga Sb Ga Sb Ga Sb Ga Sb Ga Sb Ga Sb Ga Sb Ga Sb Ga Sb Ga Sb Ga Sb Ga Sb Ga Sb Ga Sb Ga Sb Ga Sb Ga Sb Ga Sb Ga Sb Ga Sb Ga Sb Ga Sb Ga Sb Ga Sb", "substrate_atoms": 147, "positions_from_the_learned_potential_A": [[-5.57, 2.68, 7.14], [-7.06, 2.33, 7.64], [-7.78, 0.84, 7.57], [-7.54, -0.37, 7.6], [-4.99, 5.42, 7.63], [-4.86, 3.79, 8.16], [-8.01, 3.5, 8.44], [-5.57, 3.74, 9.78], [-7.25, 4.1, 9.9], [-5.11, -1.2, 10.08], [-5.05, -0.04, 10.38], [-5.06, 1.13, 10.66], [-4.83, 2.79, 11.0], [-8.0, 3.19, 11.16], [-5.57, 3.17, 12.51], [-7.25, 2.82, 12.67], [-7.53, 1.2, 13.05], [-7.5, -0.0, 13.19], [-2.69, -1.2, 13.34], [-4.83, 4.15, 13.72], [-5.57, -3.17, 13.87], [-5.57, 3.8, 15.24], [-7.25, 4.15, 15.39], [-5.11, -1.2, 15.78], [-5.08, -0.0, 15.92], [-5.11, 1.2, 16.06], [-4.83, 2.82, 16.44], [-7.99, 3.17, 16.6], [-5.57, 3.17, 17.96], [-7.25, 2.82, 18.12], [-7.53, 1.2, 18.5], [-7.5, -0.0, 18.64], [-2.69, -1.2, 18.78], [-4.83, 4.15, 19.17], [-5.57, -3.17, 19.32], [-5.57, 3.75, 20.67], [-7.25, 4.06, 20.86], [-5.09, -1.31, 21.34], [-5.04, -0.11, 21.22], [-5.04, 1.09, 21.1], [-4.8, 2.64, 21.73], [-8.0, 3.01, 22.02], [-5.53, 2.79, 23.28], [-7.19, 2.35, 23.4], [-7.38, 0.65, 23.33], [-7.08, -0.48, 23.67], [-4.72, 5.41, 24.11], [-4.8, 3.76, 24.53], [-7.84, 2.99, 24.85], [-12.82, -4.29, 7.14], [-2.22, 2.33, 7.64], [-2.95, 0.84, 7.57], [-2.7, -0.37, 7.6], [-12.24, -1.54, 7.63], [-12.11, -3.18, 8.16], [-3.17, 3.5, 8.44], [-12.83, -3.23, 9.78], [-2.42, 4.1, 9.9], [-2.69, 5.76, 10.08], [-0.22, -0.04, 10.38], [-12.32, -5.84, 10.66], [-12.08, -4.18, 11.0], [-3.16, 3.19, 11.16], [-12.82, -3.8, 12.51], [-2.41, 2.82, 12.67], [-2.69, 1.2, 13.05], [-2.66, 0.0, 13.19], [-12.36, -1.2, 13.34], [-12.08, -2.82, 13.72], [-3.15, 3.8, 13.87], [-12.82, -3.17, 15.24], [-2.41, 4.15, 15.39], [-2.69, 5.77, 15.78], [-0.24, -0.0, 15.92], [-12.36, -5.77, 16.06], [-12.08, -4.15, 16.44], [-3.15, 3.17, 16.6], [-12.82, -3.8, 17.96], [-2.41, 2.82, 18.12], [-2.69, 1.2, 18.5], [-2.66, 0.0, 18.64], [-12.36, -1.2, 18.78], [-12.08, -2.82, 19.17], [-3.15, 3.8, 19.32], [-12.81, -3.2, 20.68], [-2.4, 4.08, 20.84], [-2.7, 5.68, 21.34], [-0.18, -0.09, 21.28], [-12.23, -5.86, 21.22], [-12.05, -4.28, 21.78], [-3.14, 3.0, 21.95], [-12.86, -4.11, 23.32], [-2.42, 2.42, 23.4], [-2.62, 0.74, 23.47], [-2.47, -0.41, 23.8], [-12.22, -1.45, 23.71], [-12.12, -2.98, 24.39], [-3.19, 3.16, 24.76], [-7.99, -4.29, 7.14], [-9.48, -4.64, 7.64], [-12.62, 0.84, 7.57], [-12.38, -0.37, 7.6], [-7.4, -1.54, 7.63], [-7.27, -3.18, 8.16], [-10.42, -3.47, 8.44], [-7.99, -3.23, 9.78], [-9.67, -2.87, 9.9], [-9.94, -1.2, 10.08], [-9.89, -0.04, 10.38], [-9.9, 1.13, 10.66], [-9.67, 2.79, 11.0], [-10.42, -3.78, 11.16], [-7.99, -3.8, 12.51], [-9.66, -4.15, 12.67], [-12.36, 1.2, 13.05], [-12.33, -0.0, 13.19], [-7.53, -1.2, 13.34], [-7.25, -2.82, 13.72], [-10.41, -3.17, 13.87], [-7.99, -3.17, 15.24], [-9.66, -2.82, 15.39], [-9.94, -1.2, 15.78], [-9.91, 0.0, 15.92], [-9.94, 1.2, 16.06], [-7.25, -4.15, 16.44], [-10.41, -3.8, 16.6], [-7.99, -3.8, 17.96], [-9.66, -4.15, 18.12], [-12.36, 1.2, 18.5], [-12.33, -0.0, 18.64], [-7.53, -1.2, 18.78], [-7.25, -2.82, 19.17], [-10.41, -3.17, 19.32], [-7.98, -3.16, 20.71], [-9.66, -2.83, 20.84], [-9.92, -1.23, 21.27], [-9.93, -0.03, 21.3], [-10.03, 1.17, 21.34], [-9.7, 2.74, 21.86], [-10.41, -3.82, 22.04], [-7.99, -3.99, 23.46], [-9.69, -4.31, 23.54], [-12.35, 0.96, 23.57], [-12.26, -0.24, 23.64], [-6.76, -1.6, 23.97], [-6.91, -3.18, 24.59], [-10.57, -3.53, 24.82], [-2.64, 6.33, 48.05], [-2.8, 3.86, 48.86], [-1.86, 3.13, 46.47], [-11.47, -2.99, 46.32], [-5.44, 3.1, 44.15], [-2.98, 3.96, 44.2], [-1.82, 3.11, 41.98], [-1.79, 0.49, 41.98], [-5.45, 3.11, 39.79], [-3.0, 3.98, 39.79], [-1.82, 3.11, 37.6], [-1.79, 0.49, 37.6], [-5.45, 3.11, 35.4], [-3.0, 3.98, 35.4], [-1.82, 3.11, 33.21], [-1.79, 0.49, 33.21], [-5.48, 3.15, 30.93], [-2.98, 3.92, 30.92], [-1.73, 2.93, 28.75], [-1.8, 0.32, 28.71], [-6.35, 3.13, 26.21], [-2.0, 3.97, 26.22], [-9.89, -4.12, 48.05], [-12.47, 0.37, 48.86], [-11.53, -0.36, 46.47], [-9.05, 0.5, 46.32], [-3.02, 6.58, 44.15], [-12.65, 0.48, 44.2], [-11.49, -0.37, 41.98], [-11.46, -2.99, 41.98], [-3.03, 6.6, 39.79], [-12.67, 0.49, 39.79], [-11.49, -0.37, 37.6], [-11.46, -2.99, 37.6], [-3.03, 6.6, 35.4], [-12.67, 0.49, 35.4], [-11.49, -0.37, 33.21], [-11.46, -2.99, 33.21], [-3.07, 6.55, 31.0], [-12.73, 0.5, 31.1], [-11.54, -0.37, 28.98], [-11.43, -3.0, 28.83], [-2.41, 6.53, 26.95], [-12.15, 0.47, 26.62], [-7.47, -0.64, 48.05], [-7.64, -3.11, 48.86], [-6.69, -3.84, 46.47], [-6.64, 3.98, 46.32], [-10.28, -3.87, 44.15], [-7.82, -3.01, 44.2], [-9.08, 3.11, 41.98], [-9.04, 0.49, 41.98], [-10.29, -3.86, 39.79], [-7.83, -2.99, 39.79], [-9.08, 3.11, 37.6], [-9.04, 0.49, 37.6], [-10.29, -3.86, 35.4], [-7.83, -2.99, 35.4], [-9.08, 3.11, 33.21], [-9.04, 0.49, 33.21], [-10.28, -3.86, 31.03], [-7.85, -2.94, 31.09], [-6.63, -3.78, 28.95], [-9.1, 0.58, 29.01], [-10.2, -3.94, 26.67], [-7.91, -2.81, 26.89], [-5.06, 2.85, 48.05], [-5.22, 0.37, 48.86], [-4.28, -0.36, 46.47], [-1.8, 0.5, 46.32], [-7.86, -0.38, 44.15], [-5.4, 0.48, 44.2], [-4.24, -0.37, 41.98], [-6.62, 3.98, 41.98], [-7.87, -0.37, 39.79], [-5.41, 0.49, 39.79], [-4.24, -0.37, 37.6], [-6.62, 3.98, 37.6], [-7.87, -0.37, 35.4], [-5.41, 0.49, 35.4], [-4.24, -0.37, 33.21], [-6.62, 3.98, 33.21], [-7.8, -0.33, 31.08], [-5.35, 0.53, 30.99], [-4.41, -0.27, 28.64], [-6.65, 4.06, 28.7], [-7.47, -0.29, 27.21], [-5.29, 0.62, 26.34]], "relaxed_positions_A": [[-5.57, 2.68, 7.14], [-7.06, 2.33, 7.64], [-7.78, 0.84, 7.57], [-7.54, -0.37, 7.6], [-4.99, 5.42, 7.63], [-4.86, 3.79, 8.16], [-8.01, 3.5, 8.44], [-5.57, 3.74, 9.78], [-7.25, 4.1, 9.9], [-5.11, -1.2, 10.08], [-5.05, -0.04, 10.38], [-5.06, 1.13, 10.66], [-4.83, 2.79, 11.0], [-8.0, 3.19, 11.16], [-5.57, 3.17, 12.51], [-7.25, 2.82, 12.67], [-7.53, 1.2, 13.05], [-7.5, 0.0, 13.19], [-2.69, -1.2, 13.34], [-4.83, 4.15, 13.72], [-5.57, -3.17, 13.87], [-5.57, 3.8, 15.24], [-7.25, 4.15, 15.39], [-5.11, -1.2, 15.78], [-5.08, 0.0, 15.92], [-5.11, 1.2, 16.06], [-4.83, 2.82, 16.44], [-7.99, 3.17, 16.6], [-5.57, 3.17, 17.96], [-7.25, 2.82, 18.12], [-7.53, 1.2, 18.5], [-7.5, 0.0, 18.64], [-2.69, -1.2, 18.78], [-4.83, 4.15, 19.17], [-5.57, -3.17, 19.32], [-5.57, 3.76, 20.67], [-7.25, 4.06, 20.87], [-5.11, -1.3, 21.32], [-5.04, -0.1, 21.21], [-5.04, 1.1, 21.09], [-4.81, 2.65, 21.73], [-8.0, 3.01, 22.03], [-5.53, 2.8, 23.28], [-7.18, 2.34, 23.41], [-7.37, 0.64, 23.32], [-7.07, -0.49, 23.66], [-4.68, 5.43, 24.09], [-4.81, 3.78, 24.55], [-7.85, 2.96, 24.86], [-12.82, -4.29, 7.14], [-2.22, 2.33, 7.64], [-2.95, 0.84, 7.57], [-2.7, -0.37, 7.6], [-12.24, -1.54, 7.63], [-12.11, -3.18, 8.16], [-3.17, 3.5, 8.44], [-12.83, -3.23, 9.78], [-2.42, 4.1, 9.9], [-2.69, 5.76, 10.08], [-0.22, -0.04, 10.38], [-12.32, -5.84, 10.66], [-12.08, -4.18, 11.0], [-3.16, 3.19, 11.16], [-12.82, -3.8, 12.51], [-2.41, 2.82, 12.67], [-2.69, 1.2, 13.05], [-2.66, 0.0, 13.19], [-12.36, -1.2, 13.34], [-12.08, -2.82, 13.72], [-3.15, 3.8, 13.87], [-12.82, -3.17, 15.24], [-2.41, 4.15, 15.39], [-2.69, 5.77, 15.78], [-0.24, 0.0, 15.92], [-12.36, -5.77, 16.06], [-12.08, -4.15, 16.44], [-3.15, 3.17, 16.6], [-12.82, -3.8, 17.96], [-2.41, 2.82, 18.12], [-2.69, 1.2, 18.5], [-2.66, 0.0, 18.64], [-12.36, -1.2, 18.78], [-12.08, -2.82, 19.17], [-3.15, 3.8, 19.32], [-12.82, -3.19, 20.68], [-2.41, 4.09, 20.85], [-2.71, 5.69, 21.32], [-0.19, -0.08, 21.27], [-12.23, -5.84, 21.2], [-12.05, -4.27, 21.79], [-3.15, 3.01, 21.96], [-12.86, -4.1, 23.32], [-2.43, 2.43, 23.41], [-2.65, 0.75, 23.46], [-2.46, -0.39, 23.79], [-12.17, -1.44, 23.72], [-12.12, -2.99, 24.41], [-3.19, 3.19, 24.76], [-7.99, -4.29, 7.14], [-9.48, -4.64, 7.64], [-12.62, 0.84, 7.57], [-12.38, -0.37, 7.6], [-7.4, -1.54, 7.63], [-7.27, -3.18, 8.16], [-10.42, -3.47, 8.44], [-7.99, -3.23, 9.78], [-9.67, -2.87, 9.9], [-9.94, -1.2, 10.08], [-9.89, -0.04, 10.38], [-9.9, 1.13, 10.66], [-9.67, 2.79, 11.0], [-10.42, -3.78, 11.16], [-7.99, -3.8, 12.51], [-9.66, -4.15, 12.67], [-12.36, 1.2, 13.05], [-12.33, 0.0, 13.19], [-7.53, -1.2, 13.34], [-7.25, -2.82, 13.72], [-10.41, -3.17, 13.87], [-7.99, -3.17, 15.24], [-9.66, -2.82, 15.39], [-9.94, -1.2, 15.78], [-9.91, 0.0, 15.92], [-9.94, 1.2, 16.06], [-7.25, -4.15, 16.44], [-10.41, -3.8, 16.6], [-7.99, -3.8, 17.96], [-9.66, -4.15, 18.12], [-12.36, 1.2, 18.5], [-12.33, 0.0, 18.64], [-7.53, -1.2, 18.78], [-7.25, -2.82, 19.17], [-10.41, -3.17, 19.32], [-7.98, -3.16, 20.71], [-9.66, -2.83, 20.85], [-9.93, -1.22, 21.25], [-9.95, -0.02, 21.3], [-10.04, 1.18, 21.33], [-9.7, 2.74, 21.88], [-10.41, -3.81, 22.05], [-7.99, -3.99, 23.47], [-9.69, -4.31, 23.55], [-12.38, 0.95, 23.54], [-12.25, -0.24, 23.63], [-6.75, -1.61, 23.96], [-6.9, -3.19, 24.6], [-10.58, -3.56, 24.84], [-2.64, 6.33, 48.05], [-2.81, 3.85, 48.85], [-1.86, 3.12, 46.47], [-11.48, -2.99, 46.32], [-5.45, 3.1, 44.15], [-2.99, 3.96, 44.19], [-1.83, 3.11, 41.98], [-1.79, 0.49, 41.98], [-5.45, 3.11, 39.79], [-3.0, 3.98, 39.79], [-1.83, 3.11, 37.59], [-1.79, 0.49, 37.59], [-5.45, 3.11, 35.4], [-3.0, 3.98, 35.4], [-1.83, 3.11, 33.21], [-1.79, 0.49, 33.21], [-5.49, 3.14, 30.94], [-2.99, 3.91, 30.93], [-1.74, 2.94, 28.76], [-1.81, 0.33, 28.72], [-6.34, 3.11, 26.21], [-2.0, 3.97, 26.23], [-9.9, -4.12, 48.05], [-12.48, 0.37, 48.85], [-11.53, -0.36, 46.47], [-9.06, 0.49, 46.32], [-3.03, 6.58, 44.15], [-12.66, 0.48, 44.19], [-11.5, -0.38, 41.98], [-11.46, -2.99, 41.98], [-3.04, 6.59, 39.79], [-12.67, 0.49, 39.79], [-11.5, -0.38, 37.59], [-11.46, -2.99, 37.59], [-3.04, 6.59, 35.4], [-12.67, 0.49, 35.4], [-11.5, -0.38, 33.21], [-11.46, -2.99, 33.21], [-3.07, 6.54, 31.0], [-12.73, 0.5, 31.1], [-11.54, -0.39, 28.99], [-11.43, -3.01, 28.83], [-2.44, 6.53, 26.93], [-12.15, 0.46, 26.64], [-7.48, -0.64, 48.05], [-7.64, -3.11, 48.85], [-6.7, -3.85, 46.47], [-6.64, 3.98, 46.32], [-10.28, -3.87, 44.15], [-7.82, -3.01, 44.19], [-9.08, 3.11, 41.98], [-9.05, 0.49, 41.98], [-10.29, -3.86, 39.79], [-7.84, -2.99, 39.79], [-9.08, 3.11, 37.59], [-9.05, 0.49, 37.59], [-10.29, -3.86, 35.4], [-7.84, -2.99, 35.4], [-9.08, 3.11, 33.21], [-9.05, 0.49, 33.21], [-10.29, -3.86, 31.03], [-7.86, -2.95, 31.08], [-6.62, -3.79, 28.97], [-9.1, 0.58, 28.99], [-10.2, -3.95, 26.69], [-7.91, -2.82, 26.91], [-5.06, 2.85, 48.05], [-5.22, 0.37, 48.85], [-4.28, -0.36, 46.47], [-1.81, 0.49, 46.32], [-7.86, -0.39, 44.15], [-5.4, 0.48, 44.19], [-4.25, -0.38, 41.98], [-6.63, 3.98, 41.98], [-7.87, -0.38, 39.79], [-5.42, 0.49, 39.79], [-4.25, -0.38, 37.59], [-6.63, 3.98, 37.59], [-7.87, -0.38, 35.4], [-5.42, 0.49, 35.4], [-4.25, -0.38, 33.21], [-6.63, 3.98, 33.21], [-7.81, -0.34, 31.08], [-5.36, 0.52, 31.0], [-4.42, -0.28, 28.66], [-6.63, 4.05, 28.69], [-7.48, -0.29, 27.19], [-5.27, 0.6, 26.33]], "largest_force_eV_per_A": 0.079}, "run_times": ["structure search with the learned potential PET-MAD and D3 (235 atoms): 1,113 s on 16 vCPUs (AMD EPYC).", "r²SCAN+rVV10 potentials and edges of a bulk crystal in our DFT code, 2 runs (2 to 14 atoms): 4 to 5 s each on 16 vCPUs (AMD EPYC).", "HSE06 band edges of a bulk crystal in our DFT code, 2 runs (2 to 14 atoms): 8 to 16 s each on 16 vCPUs (AMD EPYC).", "r²SCAN+rVV10 relaxation of a slab in our DFT code, 3 runs (88 to 235 atoms): 88 to 386 s each on 16 vCPUs (AMD EPYC, Intel Xeon).", "r²SCAN+rVV10 single point of a slab in our DFT code, 3 runs (88 to 235 atoms): 48 to 364 s each on 16 vCPUs (AMD EPYC, Intel Xeon)."]}